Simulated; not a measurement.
{"formula": "AlTa3(PO4)6", "space_group": "R3", "property": "phonon spectrum", "method": {"name": "harmonic phonons by finite displacements in r²SCAN", "program": "The DFT code for the forces and phonopy 4.13 for the interpolation, with our own scripts for the force constants and sums", "known_error": "In our tests of r²SCAN on insulators without moments, the highest optical frequency at Γ, without any longitudinal shift, was typically 1.3% from the measured one (91 crystals) and the entropy at 298 K 1.2% (62), with nine in ten within about 6 and 4%, but one soft polar mode was 30% too low."}, "notes": ["The force constants are from frozen waves at 4 distinct wavevectors, on a superlattice that is at least 17 Å across.", "The LO–TO splitting is from Born charges and ε∞ found by perturbation theory with r²SCAN.", "The optical frequencies at Γ are without the shift of the longitudinal modes.", "The sums over the modes are given whether or not the crystal survives to each temperature, and leave out anharmonicity and thermal expansion.", "An instability between the calculated wavevectors could be missed, as could a weak one to a uniform strain.", "The Debye temperature is that of a Debye spectrum with the same mean frequency, and can lie far from the usual one, which rests on the sound waves.", "The dispersion's lines are in the reciprocal axes of the conventional cell, and run from Γ up to the wave that doubles the primitive cell. A point with * is interpolated, which is least sure for the lowest branches, and can make a real mode imaginary. At ζ = 0 the longitudinal modes have their shift for that direction. Only the lowest and the highest modes are listed, and … stands for the rest.", "Wavevectors q are in the reciprocal axes of the conventional cell.", "The values leave out spin–orbit coupling.", "The remaining notes are on the crystal's structure and ground state.", "In a wide-gap oxide of Ti, V, Nb, Ta, Mo or W, the gap in r²SCAN is typically 0 to 15% below the measured edge of absorption, by our tests."], "structure": {"cell": {"a": 8.584, "c": 22.076}, "sites": [["Al", "3a", 0, 0, 0.0004], ["Ta", "3a", 0, 0, 0.2169], ["Ta", "3a", 0, 0, 0.4994], ["Ta", "3a", 0, 0, 0.7151], ["P", "9b", 0.0045, 0.7272, 0.1042], ["P", "9b", 0.0144, 0.296, 0.6083], ["O", "9b", 0.0183, 0.1975, 0.265], ["O", "9b", 0.0324, 0.2005, 0.5517], ["O", "9b", 0.0357, 0.8303, 0.7633], ["O", "9b", 0.0415, 0.844, 0.0501], ["O", "9b", 0.1641, 0.6927, 0.8294], ["O", "9b", 0.1668, 0.4674, 0.329], ["O", "9b", 0.1645, 0.6966, 0.1156], ["O", "9b", 0.1799, 0.4722, 0.6177]], "relaxed_in": "r²SCAN", "starting_structure": "a guess, made by putting other elements into another crystal's structure, and relaxing or resizing it with learned potentials"}, "values": {"has_imaginary_modes": false, "highest_frequency_cm-1": 1335, "optical_frequencies_at_gamma_cm-1": [48, 48, 56, 114, 118, 118, 130, 130, 137, 137, 139, 152, 152, 155, 166, 183, 183, 185, 192, 214, 214, 216, 235, 235, 246, 256, 256, 263, 270, 270, 292, 294, 294, 309, 309, 309, 323, 323, 328, 349, 349, 366, 380, 380, 388, 388, 389, 415, 415, 422, 429, 429, 449, 449, 449, 455, 458, 543, 543, 563, 568, 568, 569, 583, 583, 595, 596, 596, 601, 637, 639, 639, 662, 662, 668, 939, 939, 951, 951, 952, 958, 967, 967, 981, 981, 1074, 1074, 1080, 1089, 1089, 1137, 1187, 1187, 1217, 1222, 1222, 1222, 1229, 1331], "highest_longitudinal_frequency_at_gamma_cm-1": 1335, "frequencies_at_zone_boundary_cm-1": {"q = (1/2, 0, 1/2)": [31, 39, 65, 68, 79, 85, 89, 99, 111, 115, 122, 125, 138, 148, 153, 157, 160, 172, 183, 189, 198, 205, 208, 214, 221, 227, 230, 238, 248, 252, 260, 266, 274, 283, 293, 298, 306, 311, 318, 322, 330, 337, 353, 359, 367, 374, 385, 391, 403, 406, 413, 418, 425, 429, 436, 441, 445, 449, 458, 460, 546, 551, 566, 569, 576, 580, 582, 585, 590, 591, 599, 600, 643, 645, 648, 649, 662, 666, 939, 942, 950, 952, 959, 964, 967, 976, 981, 1065, 1072, 1083, 1088, 1091, 1104, 1156, 1174, 1184, 1201, 1214, 1237, 1246, 1276, 1329], "q = (0, 0, 3/2)": [58, 65, 78, 78, 85, 85, 96, 96, 108, 108, 120, 127, 143, 143, 143, 156, 156, 171, 190, 191, 191, 207, 208, 212, 212, 229, 229, 238, 250, 250, 267, 267, 282, 288, 288, 299, 312, 312, 312, 328, 328, 328, 337, 337, 380, 380, 399, 399, 403, 408, 408, 411, 432, 432, 433, 441, 441, 448, 455, 470, 553, 553, 562, 573, 573, 573, 585, 585, 588, 588, 596, 597, 649, 649, 654, 654, 657, 661, 941, 941, 946, 946, 956, 971, 971, 979, 979, 1059, 1074, 1074, 1090, 1090, 1106, 1150, 1188, 1188, 1204, 1221, 1221, 1237, 1280, 1332], "q = (0, 1/2, 1)": [65, 67, 69, 73, 76, 81, 91, 99, 103, 107, 113, 113, 124, 127, 133, 150, 154, 168, 170, 187, 198, 215, 219, 224, 230, 232, 240, 246, 254, 257, 261, 267, 273, 287, 291, 301, 309, 313, 316, 324, 331, 334, 349, 362, 364, 374, 380, 387, 401, 404, 406, 413, 424, 429, 435, 441, 445, 451, 456, 456, 545, 554, 565, 568, 577, 580, 581, 584, 586, 590, 598, 600, 642, 644, 651, 658, 660, 664, 939, 940, 944, 950, 959, 964, 974, 976, 979, 1060, 1078, 1084, 1087, 1092, 1100, 1154, 1171, 1181, 1203, 1220, 1245, 1252, 1260, 1330]}, "dispersion_cm-1": {"(ζ, 0, 0)": {"ζ = 0": [0, 0, 0, 48, 48, 56, 114, 118, 118, 130, 130, 137, 137, 139, 152, 154, 155, 166, 183, "…", 1222, 1222, 1229, 1278, 1331], "ζ = 3/4*": [47, 54, 64, 68, 78, 81, 94, 100, 113, 117, 122, 127, 132, 140, 147, "…", 1215, 1233, 1247, 1272, 1331], "ζ = 3/2": [65, 67, 69, 73, 76, 81, 91, 99, 103, 107, 113, 113, 124, 127, 133, "…", 1220, 1245, 1252, 1260, 1330]}, "(ζ, ζ, 0)": {"ζ = 0": [0, 0, 0, 48, 48, 56, 114, 118, 118, 130, 130, 137, 137, 139, 152, 154, 155, 166, 183, "…", 1222, 1222, 1229, 1278, 1331], "ζ = 1/3*": [40, 47, 69, 71, 75, 79, 85, 92, 101, 113, 119, 125, 128, 143, 150, "…", 1218, 1240, 1254, 1266, 1330], "ζ = 1/2": [65, 67, 69, 73, 76, 81, 91, 99, 103, 107, 113, 113, 124, 127, 133, "…", 1220, 1245, 1252, 1260, 1330]}, "(0, 0, ζ)": {"ζ = 0": [0, 0, 0, 48, 48, 56, 114, 118, 118, 130, 130, 137, 137, 140, 152, 152, 159, 166, 183, 183, 185, 193, 214, 214, "…", 1221, 1222, 1222, 1227, 1273, 1335], "ζ = 3/4*": [38, 42, 44, 63, 68, 70, 104, 108, 115, 124, 130, 133, 134, 135, 149, "…", 1221, 1221, 1232, 1277, 1333], "ζ = 3/2": [58, 65, 78, 78, 85, 85, 96, 96, 108, 108, 120, 127, 143, 143, 143, 156, 156, 171, 190, 191, 191, 207, "…", 1204, 1221, 1221, 1237, 1280, 1332]}}, "density_of_states": {"bin_width_cm-1": 100, "percent_of_modes": [7, 13, 15, 12, 11, 11, 6, 0, 0, 9, 5, 4, 5, 1]}, "mean_frequency_cm-1": 515, "mean_frequency_by_element_cm-1": {"Al": 401, "Ta": 192, "P": 662, "O": 524}, "debye_temperature_of_the_mean_frequency_K": 989, "widest_gap_cm-1": 269, "branch_groups": [{"branches": 60, "range_cm-1": [0, 471], "kinetic_energy_percent": {"O": 74, "Ta": 14}}, {"branches": 2, "range_cm-1": [542, 555], "kinetic_energy_percent": {"O": 58, "P": 39}}, {"branches": 10, "range_cm-1": [562, 601], "kinetic_energy_percent": {"O": 51, "P": 43}}, {"branches": 6, "range_cm-1": [637, 668], "kinetic_energy_percent": {"O": 60, "P": 36}}, {"branches": 9, "range_cm-1": [937, 982], "kinetic_energy_percent": {"O": 69, "P": 31}}, {"branches": 5, "range_cm-1": [1059, 1093], "kinetic_energy_percent": {"O": 90}}, {"branches": 1, "range_cm-1": [1100, 1118], "kinetic_energy_percent": {"O": 94}}, {"branches": 1, "range_cm-1": [1137, 1158], "kinetic_energy_percent": {"O": 87, "P": 13}}, {"branches": 7, "range_cm-1": [1168, 1280], "kinetic_energy_percent": {"O": 68, "P": 32}}, {"branches": 1, "range_cm-1": [1329, 1335], "kinetic_energy_percent": {"O": 64, "P": 36}}], "zero_point_energy_meV_per_atom": 95.9, "vibrational_free_energy_meV_per_atom": {"50 K": 96, "100 K": 94, "200 K": 87, "298 K": 73, "600 K": 2, "1000 K": -144}, "vibrational_entropy_J_per_K_mol_atoms": {"50 K": 1.3, "100 K": 4.1, "200 K": 10.4, "298 K": 15.9, "600 K": 29.0, "1000 K": 40.5}, "isochoric_heat_capacity_J_per_K_mol_atoms": {"50 K": 2.5, "100 K": 6.2, "200 K": 12.1, "298 K": 15.8, "600 K": 21.2, "1000 K": 23.4}, "isochoric_specific_heat_at_298_K_J_per_g_K": 0.472, "mean_on_site_force_constant_N_per_m": {"Al": 292, "Ta": 611, "P": 1030, "O": 381}, "rms_displacement_along_one_axis_at_298_K_Å": {"Al": 0.07, "Ta": 0.061, "P": 0.071, "O": 0.113}, "rms_displacement_along_one_axis_at_0_K_Å": {"Al": 0.044, "Ta": 0.027, "P": 0.039, "O": 0.061}, "rms_displacement_by_axis_at_298_K_Å": {"Al": {"c": 0.073, "perpendicular to c": 0.069}, "Ta": {"c": 0.063, "perpendicular to c": 0.06}, "P": {"c": 0.075, "perpendicular to c": 0.068}, "O": {"c": 0.114, "perpendicular to c": 0.112}}}, "ground_state": {"method": "r²SCAN", "program": "dft", "energy_above_hull_meV_per_atom": 0, "magnetic_order": "none"}, "notes_on_the_results": {"notes": ["The zone's boundary is listed only where a wave doubles the cell. The softest mode there has 67% of its kinetic energy on O, 18% on Ta and 15% on P. O moves furthest."]}, "run_times": {"this_property": ["r²SCAN single point (34 atoms, 32 k-points): 33 s on 4 vCPUs (Intel Xeon).", "r²SCAN single point, 306 runs: from 7 s (34 atoms, 32 k-points) to 90 s (68 atoms, 16 k-points) on 16 vCPUs, summing to 2.0 h.", "r²SCAN DFPT permittivity and Born charges with their ground state (34 atoms, 25 k-points, further k-points of its own for the field's response): 27 s on 16 vCPUs (AMD EPYC).", "phonopy, phonon spectrum and thermal properties from given force constants (34 atoms): 67 s on 4 vCPUs (Intel Xeon).", "phonopy, phonon density of states from given force constants (34 atoms): 29 s on 4 vCPUs (Intel Xeon).", "phonopy, phonon dispersion from given force constants (34 atoms): 4 s on 4 vCPUs (Intel Xeon).", "Together these used 32 vCPU-hours."]}}